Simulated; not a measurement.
{"formula": "Ra2ZrSnO6", "space_group": "Fm-3m", "property": "orbital make-up of the electronic states", "method": {"name": "r²SCAN, with Löwdin's projections of the states", "program": "our DFT code", "known_error": "In our tests on 61 crystals, our DFT code and VASP agreed within 0.05 eV on a centre and 1 point on a share nine times in ten, but another choice of orbitals often changes a share by 10 to 60% of itself, and typically moves a centre by 0.1 eV, or by 0.3 for an early metal's d and 0.7 for a metal's p."}, "notes": ["Our DFT code projects the states on free atoms' orbitals, made orthogonal by Löwdin's method, and our own script averages over energy, so counts and shares are approximate.", "A shell's centre is the mean energy of the middle 80% of its filled states, over all its element's atoms, and its marks are the means around their 10% and 90% points. Its count includes its share of the bonds, so a formally empty shell has one too.", "What a shell has below the lowest energy that is counted, as in the 2s bands of N, O and F, is left out, so its count can be short.", "Energies are from the valence-band top, and states are counted down to −12 eV, or −17 for Sn 5s. A shell may have gaps between its marks, so its centre is a mean and needn't be a level. Weight in a distant band can pull a mark far out, and the centre too.", "The shares of the highest filled and the lowest empty state are means over any states that are degenerate with them. Those within 0.3 eV can differ, since a flatter band nearby can outweigh that state.", "The rest of the states lies in shells that aren't named, such as most elements' outer s, or in no orbital, as between the atoms. Most metals' empty p shells aren't projected on, so their neighbours' counts and shares take in part of that weight.", "The empty d shell of Ra is projected on for the shares, and not for the counts.", "The d shell of Ra is wide enough to take in part of the neighbours' states, so its weight in the filled states can be too high.", "These states are calculated without spin–orbit coupling, which would split Sn 5p.", "The remaining notes are on the crystal's structure and ground state.", "Nearly all the compounds of Ra from which the hull is built are copies of like elements' compounds, so a missing competing phase is likelier than usual.", "The gap in r²SCAN is typically 20 to 30% too narrow, by our tests."], "structure": {"cell": {"a": 8.42}, "sites": [["Ra", "8c", 0.25, 0.25, 0.25], ["Zr", "4a", 0, 0, 0], ["Sn", "4b", 0.5, 0.5, 0.5], ["O", "24e", 0.2512, 0, 0]], "relaxed_in": "r²SCAN", "starting_structure": "a guess, made by putting other elements into another crystal's structure, with its cell estimated from like compounds, by learned potentials and a fit to DFT's volumes"}, "values": {"filled_shells": {"Zr 4d": {"electrons_per_atom": 1.9, "centre_eV": -2.57, "lower_mark_eV": -5.7, "upper_mark_eV": -1.5}, "Sn 5s": {"electrons_per_atom": 0.6, "centre_eV": -6.09, "lower_mark_eV": -6.3, "upper_mark_eV": -5.6}, "Sn 5p": {"electrons_per_atom": 0.9, "centre_eV": -3.52, "lower_mark_eV": -5.5, "upper_mark_eV": -2.2}, "O 2p": {"electrons_per_atom": 5.1, "centre_eV": -1.55, "lower_mark_eV": -4.1, "upper_mark_eV": -0.4}}, "shares_within_0.3_eV_of_the_valence_band_top_percent": {"O 2p": 96, "Ra 6d": 1, "the rest": 3}, "shares_within_0.3_eV_of_the_conduction_band_bottom_percent": {"Sn 5s": 39, "Zr 4d": 26, "O 2p": 16, "Ra 6d": 1, "the rest": 18}, "shares_of_the_highest_filled_state_percent": {"O 2p": 99, "the rest": 1}, "shares_of_the_lowest_empty_state_percent": {"Sn 5s": 40, "Zr 4d": 28, "O 2p": 13, "the rest": 18}}, "ground_state": {"method": "r²SCAN", "program": "our DFT code", "energy_above_hull_meV_per_atom": 0, "magnetic_order": "none"}, "run_times": {"this_property": ["Our DFT code, r²SCAN single point with density of states, 2 runs (10 atoms, 5×5×5 k-mesh, 12×12×12 k-mesh for the density of states): 7 to 13 s each on 16 vCPUs (Intel Xeon).", "Of these, the runs added for the analysis of the shells (methods run: r²SCAN) used 3.5 vCPU-minutes.", "Of these, the runs added for the analysis of the band edges (methods run: r²SCAN) used 1.9 vCPU-minutes.", "A calculation may also rest on runs that weren't added for it."]}}